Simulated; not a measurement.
{"formula": "Ba3Sc2TeO9", "space_group": "P6_3mc", "property": "elastic stiffness", "method": {"name": "r²SCAN, from the stresses under strains of about 1% with the atoms relaxed, at 0 K", "program": "dft", "known_error": "In our tests of r²SCAN on semiconductors and insulators without moments, the bulk modulus was typically 6% from the measured one (167 crystals), and the shear modulus 4%, mostly too high (57)."}, "notes": ["The constants are the independent ones, in Voigt's notation, with x along a and y in the plane of a and b.", "The first three moduli are a polycrystal's, as Hill's means of Reuss's and Voigt's bounds, and they give the sound speeds and the Debye temperature. The hydrostatic bulk modulus is a single crystal's, in the limit of zero pressure. The minimum conductivity is Cahill's estimate of what vibrations alone would carry in the same solid fully disordered, at high temperature, and isn't the crystal's.", "An elastically stable crystal can still have unstable vibrations.", "The values leave out spin–orbit coupling.", "The remaining notes are on the crystal's structure and ground state.", "The gap in r²SCAN is typically 20 to 30% too narrow, by our tests."], "values": {"bulk_modulus_GPa": 114, "shear_modulus_GPa": 51.0, "young_modulus_GPa": 133, "poisson_ratio": 0.31, "elastically_stable": true, "elastic_constants_GPa": {"C11": 210, "C12": 69.6, "C13": 61.3, "C33": 224, "C44": 29.5}, "density_g_per_cm3": 5.86, "hydrostatic_bulk_modulus_GPa": 114, "bulk_modulus_bounds_GPa": [114, 114], "shear_modulus_bounds_GPa": [46.0, 56.0], "universal_anisotropy_index": 1.1, "bulk_over_shear_modulus": 2.24, "young_moduli_along_x_y_z_GPa": [179, 179, 197], "linear_compressibilities_along_x_y_z_per_TPa": [2.95, 2.95, 2.85], "longitudinal_sound_speed_km_per_s": 5.58, "transverse_sound_speed_km_per_s": 2.95, "mean_sound_speed_km_per_s": 3.3, "debye_temperature_K": 402, "minimum_lattice_thermal_conductivity_W_per_m_K": 1.1}, "structure": {"cell": {"a": 5.89, "c": 14.598}, "sites": [["Ba", "2a", 0, 0, 0], ["Ba", "2b", "1/3", "2/3", 0.1515], ["Ba", "2b", "1/3", "2/3", 0.836], ["Sc", "2a", 0, 0, 0.2405], ["Sc", "2b", "1/3", "2/3", 0.5986], ["Te", "2b", "1/3", "2/3", 0.4018], ["O", "6c", 0.1631, 0.8369, 0.6629], ["O", "6c", 0.1765, 0.8235, 0.3286], ["O", "6c", 0.4838, 0.5162, 0.4839]], "relaxed_in": "r²SCAN", "starting_structure": "a guess, made by putting other elements into another crystal's structure, and relaxing or resizing it with learned potentials"}, "ground_state": {"method": "r²SCAN", "program": "dft", "energy_above_hull_meV_per_atom": 0, "magnetic_order": "none"}, "run_times": {"this_property": ["r²SCAN relaxation in a fixed cell for the elastic constants, 5 runs (30 atoms, 50 k-points): from 18 s (4 steps) to 67 s (7 steps) on 16 vCPUs (AMD EPYC), summing to 3.4 min."]}}